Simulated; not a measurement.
{"material": "Fm-3m Pt(100) on P2₁/c HfO₂(10-1)", "family": "metals on semiconductors and insulators", "design": {"substrate": "HfO2", "film": "Pt", "fit": 1}, "method": "One abrupt interface between two stoichiometric slabs in vacuum, at 0 K, with the film strained to the substrate. Indices are on the axes of each space group's standard setting. Each crystal was relaxed beforehand in r²SCAN+rVV10 in VASP. The learned potential PET-MAD ranked its faces and endings, and with D3 chose the arrangement, and but for magnetic metals and some other magnets set the film's thinning and inner displacements and each slab's far face, which DFT holds as they are. r²SCAN+rVV10 in our DFT code (PAW, 480 eV, dipole correction) relaxed up to 6 Å on each side of the interface, and the same atoms of each slab alone, for up to three pairs of endings. The values are those of the pair with the highest work of separation less the cost of its two cuts, which is the potential's less what the bare slabs gain in DFT. Band edges are those of the unstrained bulk crystals in HSE06, plus any spin–orbit shift from r²SCAN in VASP, lined up by the atoms' potentials in each slab's middle, and followed to the interface along any field there.", "check_against_measurements": {"summary": "The barriers were compared with published measurements on 249 pairs, whatever face was measured and with a pair's two barriers related by its measured gap, and were 0.45 eV off for electrons and 0.53 for holes (root mean square), with the largest misses on wide gaps. Their differences between two substrates under one metal beat predicting none, though for electrons only narrowly without the gaps of over 5 eV, but those between two metals on one substrate didn't: they were 0.44 eV off against 0.38, though 70% of those measured at 0.2 eV or more had the right sign. The works were compared with those of 62 pairs, mostly from liquid drops on ceramics or glass and then raised by 28% (the median by which the solid metals' calculated surface energies exceed their liquids' measured surface tensions), and were 0.76 J/m² too high on average, most of all on nitrides, SiC and diamond, and their differences were worse than predicting none (1.04 against 0.54 J/m²). The dipole is unchecked. Where two metals' barriers were calculated to differ by 0.65 eV or more, the measured difference was typically a third of that, so a ranking of metals is the calculation's, and may not hold in real contacts. The 25 electron barriers that were calculated at 0.6 eV or less, with 1.5 eV or more for holes, were 0.5 eV too low on average. About a fifth of the library was added after this comparison: most of its magnets, ordered alloys and semimetals, every crystal of over 24 atoms, and those with Pr, Nd or a noble gas. Eleven electron barriers with those metals, seven of them Cr's, were then 0.77 eV off, or 0.43 without Cr on BN, which was 2.2 eV too low. Three more were stopped unfinished.", "properties": {"electron barrier": {"bar": "missed, with an error in a change of substrate of 0.63 eV, against a bar of 0.40 and 1.31 for predicting no change", "least_change_taken_as_resolved": "0.65 eV"}, "hole barrier": {"bar": "missed, with an error in a change of substrate of 0.80 eV, against a bar of 0.40 and 1.71 for predicting no change", "least_change_taken_as_resolved": "0.8 eV"}}, "failed": {"a barrier's change between two metals on one substrate": "an error of 0.44 eV, against a bar of 0.40 and 0.38 for predicting no change", "work of separation": "an error in a change of 1.04 J/m², against a bar of 0.45 and 0.54 for predicting no change"}}, "known_limit": "Against measurements of liquid metals on crystals with a gap, this method's works of separation did worse than predicting no change. They are those of ideal, clean faces, and can be many times the measured ones, above all on diamond, SiC and nitrides.", "warnings": ["Nothing tests how far the two crystals would react in time, or whether this interface could be grown. Other faces, endings or oxygen contents can give very different values."], "caution": "Some of these results are doubtful; see the notes after them.", "substrate": {"formula": "HfO2", "space_group": "P2_1/c", "lattice_lengths_A": [5.093, 5.17, 5.267], "face": "(10-1)", "cells_in_the_ending": 1, "outer_planes_before_relaxing": "O, HfO at 0.7 Å, HfO at 1.1 Å, O₂ at 1.9 Å (the cut goes through a plane of O₂, and leaves it partly filled, with O)", "on_the_relaxed_bare_face": "each element's outermost atom lies at a depth of 0.0 Å for O and 1.0 Å for Hf", "hse06_gap_eV": 5.67, "r2scan_rvv10_gap_without_spin_orbit_coupling_eV": 4.57, "spin_orbit_coupling_included": true, "bare_ionisation_energy_eV": 7.58, "bare_electron_affinity_eV": 1.92}, "film": {"formula": "Pt", "space_group": "Fm-3m", "lattice_lengths_A": [3.935, 3.935, 3.935], "face": "(100)", "cells_in_the_ending": 1, "outer_planes_before_relaxing": "Pt, Pt at 2.0 Å", "note": "The lattice lengths are the unstrained crystal's, and the bare levels the strained film's.", "bare_work_function_eV": 5.82}, "fit": "9 cells of Pt(100) on 2 of HfO₂(10-1), with [02-1] along [111], in 69.3 Å² and 174 atoms; the film is strained by +4.2% and −4.6% in the plane and +0.9% along its normal", "values": {"electron_barrier_eV": 3.04, "hole_barrier_eV": 2.62, "work_of_separation_J_per_m2": 1.62, "shortest_distance_across_A": 1.97, "interface_dipole_eV": 0.86}, "standard_errors": {}, "definitions": {"electron_barrier_eV": "The substrate's conduction edge less the Fermi level.", "hole_barrier_eV": "The Fermi level less the substrate's valence edge.", "work_of_separation_J_per_m2": "The energy to part the interface into two relaxed slabs, with the film still strained.", "shortest_distance_across_A": "The shortest distance between an atom of the substrate and one of the film.", "interface_dipole_eV": "How far joining raises the film's levels against the substrate's, from where a common vacuum level puts them."}, "search": ["the learned potential PET-MAD, with D3's dispersion, relaxed 32 placings, and has a work of separation of 1.49 J/m² for this one", "HfO₂ ends, before relaxing and in one cell of its face, in O, HfO at 0.7 Å, HfO at 1.1 Å, O₂ at 1.9 Å (the cut goes through a plane of O₂, and leaves it partly filled, with O)"], "other_endings": [], "bonding": "shortest distance across 1.97 Å (Pt–O, the film's atom first); contacts within 1.17 times their covalent radii and 0.7 Å of both atoms' shortest: Pt–O 5.8 per nm² at 1.97–2.17 Å, Pt–Hf 5.8 per nm² at 2.71–3.25 Å", "structure": {"cell_A": [[5.17, 6.701, 0.0], [-5.17, 6.701, 0.0], [0.0, 0.0, 44.8]], "symbols": "O Hf O O Hf O O Hf O O Hf O O Hf O O Hf O O Hf O O Hf O O Hf O O Hf O O Hf O O Hf O O Hf O O Hf O O Hf O O Hf O O Hf O O Hf O O Hf O O Hf O O Hf O O Hf O O Hf O O Hf O O Hf O O Hf O O Hf O O Hf O O Hf O O Hf O O Hf O O Hf O O Hf O O Hf O O Hf O O Hf O O Hf O O Hf O O Hf O O Hf O Pt Pt Pt Pt Pt Pt Pt Pt Pt Pt Pt Pt Pt Pt Pt Pt Pt Pt Pt Pt Pt Pt Pt Pt Pt Pt Pt Pt Pt Pt Pt Pt Pt Pt Pt Pt Pt Pt Pt Pt Pt Pt Pt Pt Pt Pt Pt Pt Pt Pt Pt Pt Pt Pt", "substrate_atoms": 120, "positions_from_the_learned_potential_A": [[-0.41, 12.57, 6.75], [-0.17, 7.64, 7.69], [-1.22, 9.59, 7.66], [1.23, 2.55, 7.88], [0.09, 4.4, 8.07], [0.97, 6.37, 8.71], [-1.67, 7.42, 8.92], [-2.43, 9.39, 9.36], [-1.32, 11.38, 9.56], [1.33, 4.21, 9.9], [2.38, 6.15, 10.11], [-3.46, 8.09, 10.64], [-0.88, 9.22, 10.84], [-0.22, 11.1, 11.48], [3.93, 6.39, 11.63], [1.25, 5.92, 11.9], [0.21, 1.22, 12.01], [0.85, 3.14, 12.67], [-1.74, 10.94, 12.83], [2.8, 6.17, 13.47], [-1.33, 8.15, 13.61], [-3.84, 7.67, 13.87], [-2.8, 9.64, 14.01], [1.74, 4.88, 14.65], [4.32, 5.98, 14.81], [-0.21, 7.91, 15.44], [-1.25, 9.89, 15.58], [1.25, 2.71, 15.85], [0.21, 4.68, 15.99], [0.85, 6.62, 16.62], [-1.74, 7.72, 16.78], [-2.37, 9.66, 17.42], [-1.33, 11.63, 17.56], [1.33, 4.45, 17.82], [2.37, 6.43, 17.96], [-3.43, 8.36, 18.59], [-0.85, 9.46, 18.76], [-0.21, 11.4, 19.39], [3.92, 6.67, 19.53], [1.25, 6.19, 19.79], [0.21, 1.47, 19.93], [0.85, 3.4, 20.57], [3.43, 4.5, 20.73], [2.79, 6.43, 21.38], [-1.32, 8.4, 21.52], [-3.84, 7.95, 21.79], [2.37, 3.22, 21.91], [1.7, 5.11, 22.52], [4.26, 6.28, 22.81], [-0.21, 8.17, 23.36], [-1.23, 10.11, 23.48], [1.3, 2.98, 23.85], [0.19, 4.95, 23.97], [-4.19, 6.91, 24.46], [-1.53, 8.06, 24.94], [-2.39, 9.99, 25.32], [3.77, 5.12, 25.35], [1.3, 4.72, 25.81], [2.41, 6.66, 25.8], [-3.35, 8.52, 26.64], [-0.41, 5.87, 6.75], [-0.17, 0.94, 7.69], [-1.22, 2.89, 7.66], [1.23, 9.25, 7.88], [0.09, 11.1, 8.07], [-4.2, 6.37, 8.71], [3.5, 7.42, 8.92], [2.74, 9.39, 9.36], [-1.32, 4.68, 9.56], [1.33, 10.91, 9.9], [-2.79, 6.15, 10.11], [1.71, 8.09, 10.64], [-0.88, 2.51, 10.84], [-0.22, 4.4, 11.48], [-1.24, 6.39, 11.63], [-3.92, 5.92, 11.9], [0.21, 7.92, 12.01], [0.85, 9.84, 12.67], [-1.74, 4.24, 12.83], [-2.37, 6.17, 13.47], [3.84, 8.15, 13.61], [1.33, 7.67, 13.87], [2.37, 9.64, 14.01], [-3.43, 4.88, 14.65], [-0.85, 5.98, 14.81], [-0.21, 1.21, 15.44], [-1.25, 3.19, 15.58], [1.25, 9.41, 15.85], [0.21, 11.38, 15.99], [-4.32, 6.62, 16.62], [3.43, 7.72, 16.78], [2.8, 9.66, 17.42], [-1.33, 4.93, 17.56], [1.33, 11.15, 17.82], [-2.8, 6.43, 17.96], [1.74, 8.36, 18.59], [-0.85, 2.76, 18.76], [-0.21, 4.7, 19.39], [-1.25, 6.67, 19.53], [-3.92, 6.19, 19.79], [0.21, 8.17, 19.93], [0.85, 10.11, 20.57], [-1.74, 4.5, 20.73], [-2.38, 6.43, 21.38], [3.84, 8.4, 21.52], [1.33, 7.94, 21.77], [2.37, 9.91, 21.91], [-3.48, 5.13, 22.51], [-0.92, 6.26, 22.8], [-0.21, 1.47, 23.37], [-1.24, 3.41, 23.49], [1.31, 9.65, 23.77], [0.21, 11.65, 23.96], [0.98, 6.85, 24.41], [3.67, 8.04, 24.95], [-2.41, 3.29, 25.32], [-1.35, 5.14, 25.37], [1.34, 11.42, 25.66], [-2.74, 6.6, 25.81], [1.6, 8.56, 26.28], [1.2, 2.98, 38.05], [-0.81, 3.35, 36.11], [1.2, 2.97, 34.13], [-0.89, 3.36, 32.13], [0.99, 3.05, 30.09], [-1.14, 3.43, 28.1], [-1.68, 11.17, 38.05], [1.49, 4.84, 36.11], [-1.67, 11.16, 34.13], [1.42, 4.83, 32.13], [3.31, 4.41, 30.16], [1.08, 5.02, 27.94], [-4.55, 5.95, 38.05], [3.79, 6.32, 36.11], [-4.54, 5.95, 34.13], [3.71, 6.32, 32.15], [0.43, 12.71, 30.2], [3.52, 6.31, 28.26], [-2.25, 7.44, 38.05], [-4.26, 7.81, 36.11], [-2.24, 7.44, 34.13], [0.83, 1.14, 32.14], [-2.46, 7.55, 30.19], [0.47, 1.2, 28.1], [0.05, 8.93, 38.05], [-1.96, 9.3, 36.11], [0.05, 8.93, 34.13], [-2.03, 9.31, 32.17], [-0.12, 8.95, 30.2], [-2.19, 9.48, 28.1], [-2.82, 3.72, 38.05], [0.34, 10.79, 36.11], [-2.82, 3.72, 34.13], [0.28, 10.8, 32.17], [2.18, 10.41, 30.22], [0.09, 10.87, 28.25], [-0.53, 5.21, 38.05], [-2.53, 5.58, 36.11], [-0.52, 5.21, 34.13], [-2.6, 5.6, 32.16], [-0.7, 5.24, 30.11], [-2.81, 5.66, 28.34], [1.77, 6.7, 38.05], [-0.24, 7.07, 36.11], [1.78, 6.7, 34.13], [-0.29, 7.06, 32.15], [1.58, 6.66, 30.14], [-0.58, 7.18, 28.2], [-1.1, 1.49, 38.05], [2.06, 8.56, 36.11], [-1.1, 1.48, 34.13], [2.01, 8.53, 32.16], [3.91, 8.22, 30.12], [1.76, 8.65, 28.25]], "relaxed_positions_A": [[-0.41, 12.57, 6.75], [-0.17, 7.64, 7.69], [-1.22, 9.59, 7.66], [1.23, 2.55, 7.88], [0.09, 4.4, 8.07], [0.97, 6.37, 8.71], [-1.67, 7.42, 8.92], [-2.43, 9.39, 9.36], [-1.32, 11.38, 9.56], [1.33, 4.21, 9.9], [2.38, 6.15, 10.11], [-3.46, 8.09, 10.64], [-0.88, 9.22, 10.84], [-0.22, 11.1, 11.48], [3.93, 6.39, 11.63], [1.25, 5.92, 11.9], [0.21, 1.22, 12.01], [0.85, 3.14, 12.67], [-1.74, 10.94, 12.83], [2.8, 6.17, 13.47], [-1.33, 8.15, 13.61], [-3.84, 7.67, 13.87], [-2.8, 9.64, 14.01], [1.74, 4.88, 14.65], [4.32, 5.98, 14.81], [-0.21, 7.91, 15.44], [-1.25, 9.89, 15.58], [1.25, 2.71, 15.85], [0.21, 4.68, 15.99], [0.85, 6.62, 16.62], [-1.74, 7.72, 16.78], [-2.37, 9.66, 17.42], [-1.33, 11.63, 17.56], [1.33, 4.45, 17.82], [2.37, 6.43, 17.96], [-3.43, 8.36, 18.59], [-0.85, 9.46, 18.76], [-0.21, 11.4, 19.39], [3.92, 6.67, 19.53], [1.25, 6.19, 19.79], [0.21, 1.47, 19.93], [0.85, 3.4, 20.57], [3.43, 4.5, 20.73], [2.79, 6.43, 21.38], [-1.32, 8.4, 21.52], [-3.83, 7.95, 21.78], [2.38, 3.22, 21.9], [1.72, 5.11, 22.53], [4.28, 6.28, 22.78], [-0.2, 8.17, 23.36], [-1.22, 10.1, 23.47], [1.3, 2.98, 23.84], [0.19, 4.95, 23.97], [-4.19, 6.91, 24.47], [-1.55, 8.05, 24.92], [-2.39, 9.98, 25.29], [3.77, 5.11, 25.32], [1.31, 4.71, 25.82], [2.42, 6.65, 25.78], [-3.36, 8.53, 26.64], [-0.41, 5.87, 6.75], [-0.17, 0.94, 7.69], [-1.22, 2.89, 7.66], [1.23, 9.25, 7.88], [0.09, 11.1, 8.07], [-4.2, 6.37, 8.71], [3.5, 7.42, 8.92], [2.74, 9.39, 9.36], [-1.32, 4.68, 9.56], [1.33, 10.91, 9.9], [-2.79, 6.15, 10.11], [1.71, 8.09, 10.64], [-0.88, 2.51, 10.84], [-0.22, 4.4, 11.48], [-1.24, 6.39, 11.63], [-3.92, 5.92, 11.9], [0.21, 7.92, 12.01], [0.85, 9.84, 12.67], [-1.74, 4.24, 12.83], [-2.37, 6.17, 13.47], [3.84, 8.15, 13.61], [1.33, 7.67, 13.87], [2.37, 9.64, 14.01], [-3.43, 4.88, 14.65], [-0.85, 5.98, 14.81], [-0.21, 1.21, 15.44], [-1.25, 3.19, 15.58], [1.25, 9.41, 15.85], [0.21, 11.38, 15.99], [-4.32, 6.62, 16.62], [3.43, 7.72, 16.78], [2.8, 9.66, 17.42], [-1.33, 4.93, 17.56], [1.33, 11.15, 17.82], [-2.8, 6.43, 17.96], [1.74, 8.36, 18.59], [-0.85, 2.76, 18.76], [-0.21, 4.7, 19.39], [-1.25, 6.67, 19.53], [-3.92, 6.19, 19.79], [0.21, 8.17, 19.93], [0.85, 10.11, 20.57], [-1.74, 4.5, 20.73], [-2.38, 6.43, 21.38], [3.84, 8.41, 21.51], [1.33, 7.93, 21.77], [2.37, 9.91, 21.9], [-3.46, 5.13, 22.52], [-0.9, 6.26, 22.78], [-0.19, 1.47, 23.36], [-1.23, 3.41, 23.48], [1.3, 9.65, 23.76], [0.22, 11.65, 23.95], [0.97, 6.85, 24.41], [3.66, 8.03, 24.91], [-2.4, 3.28, 25.31], [-1.35, 5.15, 25.36], [1.35, 11.42, 25.65], [-2.73, 6.59, 25.82], [1.63, 8.56, 26.28], [1.18, 3.0, 38.03], [-0.83, 3.37, 36.09], [1.19, 3.0, 34.11], [-0.89, 3.38, 32.14], [0.97, 3.08, 30.06], [-1.2, 3.44, 28.09], [-1.69, 11.19, 38.03], [1.47, 4.86, 36.09], [-1.69, 11.19, 34.11], [1.39, 4.85, 32.14], [3.25, 4.46, 30.15], [1.01, 5.03, 27.95], [-4.57, 5.98, 38.03], [3.77, 6.35, 36.09], [-4.56, 5.98, 34.11], [3.67, 6.35, 32.13], [0.38, 12.73, 30.21], [3.46, 6.36, 28.28], [-2.27, 7.47, 38.03], [-4.28, 7.84, 36.09], [-2.26, 7.46, 34.11], [0.8, 1.17, 32.14], [-2.52, 7.59, 30.19], [0.42, 1.2, 28.07], [0.03, 8.96, 38.03], [-1.98, 9.33, 36.09], [0.04, 8.95, 34.11], [-2.05, 9.34, 32.17], [-0.17, 8.99, 30.21], [-2.18, 9.49, 28.09], [-2.84, 3.74, 38.03], [0.32, 10.82, 36.09], [-2.84, 3.74, 34.11], [0.26, 10.84, 32.17], [2.14, 10.43, 30.24], [0.07, 10.91, 28.24], [-0.54, 5.23, 38.03], [-2.55, 5.6, 36.09], [-0.54, 5.23, 34.11], [-2.61, 5.63, 32.14], [-0.72, 5.25, 30.14], [-2.84, 5.67, 28.37], [1.75, 6.72, 38.03], [-0.25, 7.09, 36.09], [1.76, 6.72, 34.11], [-0.32, 7.1, 32.13], [1.54, 6.71, 30.15], [-0.65, 7.19, 28.24], [-1.12, 1.51, 38.03], [2.04, 8.58, 36.09], [-1.11, 1.51, 34.11], [1.99, 8.55, 32.17], [3.89, 8.27, 30.14], [1.69, 8.67, 28.25]], "largest_force_eV_per_A": 0.032}, "notes_on_the_results": {"warnings": ["HfO₂'s bare levels, and so the dipole, are those of its partly filled plane, and may be far from a real surface's. So may the line-up, where the crystals hardly bond."]}, "run_times": ["structure search with the learned potential PET-MAD and D3 (174 atoms): 290 s on 16 vCPUs (AMD EPYC).", "r²SCAN+rVV10 potentials and edges of a bulk crystal in our DFT code (12 atoms): 13 s on 16 vCPUs (AMD EPYC).", "HSE06 band edges of a bulk crystal in our DFT code (12 atoms): 9 s on 16 vCPUs (AMD EPYC).", "r²SCAN+rVV10 relaxation of a slab in our DFT code, 3 runs (54 to 174 atoms): 38 to 429 s each on 16 vCPUs (AMD EPYC).", "r²SCAN+rVV10 single point of a slab in our DFT code, 3 runs (54 to 174 atoms): 48 to 458 s each on 16 vCPUs (AMD EPYC)."]}